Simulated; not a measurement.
{"material": "P6₃/mmc MoSe₂(0001) on P6₃/mmc CuScO₂(10-10)", "family": "junctions of semiconductors and insulators", "design": {"substrate": "CuScO2", "film": "MoSe2", "fit": 1}, "method": "One abrupt interface between two stoichiometric slabs in vacuum, at 0 K, with the film strained to the substrate. Indices are on the axes of each space group's standard setting. Each crystal was relaxed beforehand in r²SCAN+rVV10 in VASP. The learned potential PET-MAD ranked its faces and endings, and with D3 chose the arrangement, and but for magnetic metals and some other magnets set the film's thinning and inner displacements and each slab's far face, which DFT holds as they are. r²SCAN+rVV10 in our DFT code (PAW, 480 eV, dipole correction) relaxed up to 6 Å on each side of the interface, and the same atoms of each slab alone, for up to three pairs of endings. The values are those of the pair with the highest work of separation less the cost of its two cuts, which is the potential's less what the bare slabs gain in DFT. Band edges are those of the unstrained bulk crystals in HSE06, plus any spin–orbit shift from r²SCAN in VASP, lined up by the atoms' potentials in each slab's middle, and followed to the interface along any field there.", "check_against_measurements": {"summary": "The valence offsets were compared with published measurements on 103 pairs, whatever face was measured, and the conduction offsets on 40, many of them derived from measured gaps. They were 0.91 and 0.93 eV off (root mean square). Half of the valence offsets were within 0.38 eV, but 19 missed by over 1 eV, and the worst by 3.9 eV. Sorted afterwards, those with a face that is said to be made neutral by a partly filled plane, or with a warning of a field, did no better than predicting no change, and those with a gap of over 6 eV were about 1.2 eV off. The work and the dipole are unchecked. About a fifth of the library was added after this comparison: most of its magnets, ordered alloys and semimetals, every crystal of over 24 atoms, and those with Pr, Nd or a noble gas.", "properties": {"valence offset": {"bar": "missed, with a mean error in a change of 0.92 eV, against a bar of 0.35 and 1.76 for predicting no change", "least_change_taken_as_resolved": "0.95 eV"}, "conduction offset": {"bar": "missed, with a mean error in a change of 0.70 eV, against a bar of 0.35 and 1.42 for predicting no change", "least_change_taken_as_resolved": "0.95 eV"}}}, "warnings": ["Nothing tests how far the two crystals would react in time, or whether this interface could be grown. Other faces, endings or oxygen contents can give very different values."], "substrate": {"formula": "CuScO2", "space_group": "P6_3/mmc", "lattice_lengths_A": [3.212, 3.212, 11.378], "face": "(10-10)", "cells_in_the_ending": 1, "outer_planes_before_relaxing": "CuO₂, Sc₂ at 0.9 Å, CuO₂ at 1.9 Å, CuO₂ at 2.8 Å", "on_the_relaxed_bare_face": "each element's outermost atom lies at a depth of 0.0 Å for O, 0.1 Å for Cu and 0.9 Å for Sc", "hse06_gap_eV": 3.65, "r2scan_rvv10_gap_without_spin_orbit_coupling_eV": 2.55, "spin_orbit_coupling_included": true, "bare_ionisation_energy_eV": 5.73, "bare_electron_affinity_eV": 2.08}, "film": {"formula": "MoSe2", "space_group": "P6_3/mmc", "lattice_lengths_A": [3.31, 3.31, 13.126], "face": "(0001)", "cells_in_the_ending": 1, "outer_planes_before_relaxing": "Se, Mo at 1.7 Å", "on_the_relaxed_bare_face": "each element's outermost atom lies at a depth of 0.0 Å for Se and 1.7 Å for Mo", "note": "The lattice lengths are the unstrained crystal's, and the bare levels the strained film's.", "hse06_gap_eV": 1.4, "r2scan_rvv10_gap_without_spin_orbit_coupling_eV": 1.0, "spin_orbit_coupling_included": true, "bare_ionisation_energy_eV": 5.31, "bare_electron_affinity_eV": 3.91}, "fit": "4 cells of MoSe₂(0001) on 1 of CuScO₂(10-10), with [11-20] along [1-210], in 36.5 Å² and 104 atoms; the film is strained by −0.8% and −3.0% in the plane and +1.2% along its normal", "values": {"valence_offset_eV": 0.44, "conduction_offset_eV": -1.81, "work_of_separation_J_per_m2": 0.4, "shortest_distance_across_A": 2.74, "interface_dipole_eV": 0.02, "alignment": "straddling (type I), with the lower conduction edge in MoSe₂ and the higher valence edge in MoSe₂"}, "standard_errors": {}, "definitions": {"valence_offset_eV": "The film's valence edge less the substrate's.", "conduction_offset_eV": "The film's conduction edge less the substrate's.", "work_of_separation_J_per_m2": "The energy to part the interface into two relaxed slabs, with the film still strained.", "shortest_distance_across_A": "The shortest distance between an atom of the substrate and one of the film.", "interface_dipole_eV": "How far joining raises the film's levels against the substrate's, from where a common vacuum level puts them."}, "search": ["the learned potential PET-MAD, with D3's dispersion, relaxed 32 placings, and has a work of separation of 0.49 J/m² for this one", "CuScO₂ ends, before relaxing and in one cell of its face, in CuO₂, Sc₂ at 0.9 Å, CuO₂ at 1.9 Å, CuO₂ at 2.8 Å", "MoSe₂ ends, before relaxing and in one cell of its face, in Se, Mo at 1.7 Å"], "other_endings": [], "bonding": "shortest distance across 2.74 Å (Se–Cu, the film's atom first); contacts within 1.17 times their covalent radii and 0.7 Å of both atoms' shortest: Se–Cu 2.7 per nm² at 2.74 Å", "structure": {"cell_A": [[3.212, 0.0, 0.0], [0.0, 11.378, 0.0], [0.0, 0.0, 57.6]], "symbols": "Cu O O Sc Sc Cu O O Cu O O Sc Sc Cu O O Cu O O Sc Sc Cu O O Cu O O Sc Sc Cu O O Cu O O Sc Sc Cu O O Cu O O Sc Sc Cu O O Cu O O Sc Sc Cu O O Se Mo Se Se Mo Se Se Mo Se Se Mo Se Se Mo Se Se Mo Se Se Mo Se Se Mo Se Se Mo Se Se Mo Se Se Mo Se Se Mo Se Se Mo Se Se Mo Se Se Mo Se Se Mo Se", "substrate_atoms": 56, "positions_from_the_learned_potential_A": [[1.6, 2.84, 6.75], [1.61, 1.02, 6.71], [1.6, 4.66, 6.72], [3.21, 0.2, 7.59], [3.2, 5.48, 7.59], [1.61, 8.53, 8.58], [1.61, 10.36, 8.44], [1.61, 6.71, 8.44], [3.21, 2.84, 9.45], [0.0, 1.02, 9.45], [3.21, 4.67, 9.45], [1.61, 11.32, 10.32], [1.6, 5.74, 10.32], [0.0, 8.53, 11.23], [0.0, 10.35, 11.26], [3.21, 6.72, 11.26], [1.61, 2.84, 12.16], [1.61, 1.02, 12.16], [1.61, 4.67, 12.16], [0.0, 0.0, 13.09], [0.0, 5.69, 13.09], [1.61, 8.53, 14.01], [1.61, 10.36, 14.01], [1.61, 6.71, 14.01], [0.0, 2.84, 14.94], [0.0, 1.02, 14.94], [0.0, 4.67, 14.94], [1.61, 0.0, 15.87], [1.61, 5.69, 15.87], [3.21, 8.53, 16.8], [3.21, 10.36, 16.8], [3.21, 6.71, 16.8], [1.61, 2.84, 17.72], [1.61, 1.02, 17.72], [1.61, 4.67, 17.72], [0.0, 0.0, 18.65], [0.0, 5.69, 18.65], [1.61, 8.53, 19.58], [1.61, 10.36, 19.58], [1.61, 6.71, 19.58], [0.0, 2.84, 20.51], [0.0, 1.03, 20.49], [0.0, 4.66, 20.48], [1.61, 0.04, 21.41], [1.61, 5.64, 21.41], [0.0, 8.53, 22.3], [0.0, 10.36, 22.3], [0.0, 6.7, 22.3], [1.61, 2.84, 23.17], [1.61, 1.03, 23.29], [1.61, 4.65, 23.28], [0.0, 11.22, 24.15], [3.21, 5.83, 24.15], [1.61, 8.53, 24.95], [1.61, 10.35, 24.96], [1.61, 6.71, 24.95], [1.61, 6.76, 50.89], [0.01, 5.8, 49.21], [1.61, 6.76, 47.54], [0.01, 5.8, 44.25], [1.61, 6.76, 42.57], [0.0, 5.8, 40.89], [1.61, 6.75, 37.6], [0.01, 5.8, 35.92], [1.61, 6.75, 34.24], [0.0, 5.8, 30.98], [1.61, 6.75, 29.31], [0.0, 5.81, 27.64], [0.01, 3.91, 50.89], [1.61, 2.96, 49.21], [0.01, 3.91, 47.54], [1.61, 2.96, 44.25], [0.0, 3.91, 42.57], [1.61, 2.96, 40.89], [0.0, 3.91, 37.6], [1.61, 2.95, 35.92], [0.01, 3.91, 34.24], [1.61, 2.97, 30.96], [0.0, 3.92, 29.28], [1.61, 2.98, 27.59], [1.61, 1.07, 50.89], [0.01, 0.11, 49.21], [1.61, 1.07, 47.54], [0.01, 0.11, 44.25], [1.61, 1.07, 42.57], [0.0, 0.11, 40.89], [1.61, 1.07, 37.6], [0.01, 0.11, 35.92], [1.61, 1.07, 34.24], [0.0, 0.14, 30.96], [1.61, 1.1, 29.28], [0.0, 0.13, 27.62], [0.01, 9.6, 50.89], [1.61, 8.65, 49.21], [0.01, 9.6, 47.54], [1.61, 8.65, 44.25], [0.0, 9.6, 42.57], [1.61, 8.65, 40.89], [0.0, 9.6, 37.6], [1.61, 8.64, 35.92], [0.01, 9.6, 34.24], [1.61, 8.66, 30.98], [0.0, 9.62, 29.31], [1.61, 8.65, 27.67]], "relaxed_positions_A": [[1.6, 2.84, 6.75], [1.61, 1.02, 6.71], [1.6, 4.66, 6.72], [3.21, 0.2, 7.59], [3.2, 5.48, 7.59], [1.61, 8.53, 8.58], [1.61, 10.36, 8.44], [1.61, 6.71, 8.44], [3.21, 2.84, 9.45], [0.0, 1.02, 9.45], [3.21, 4.67, 9.45], [1.61, 11.32, 10.32], [1.6, 5.74, 10.32], [0.0, 8.53, 11.23], [0.0, 10.35, 11.26], [3.21, 6.72, 11.26], [1.61, 2.84, 12.16], [1.61, 1.02, 12.16], [1.61, 4.67, 12.16], [0.0, 0.0, 13.09], [0.0, 5.69, 13.09], [1.61, 8.53, 14.01], [1.61, 10.36, 14.01], [1.61, 6.71, 14.01], [0.0, 2.84, 14.94], [0.0, 1.02, 14.94], [0.0, 4.67, 14.94], [1.61, 0.0, 15.87], [1.61, 5.69, 15.87], [3.21, 8.53, 16.8], [3.21, 10.36, 16.8], [3.21, 6.71, 16.8], [1.61, 2.84, 17.72], [1.61, 1.02, 17.72], [1.61, 4.67, 17.72], [0.0, 0.0, 18.65], [0.0, 5.69, 18.65], [1.61, 8.53, 19.58], [1.61, 10.36, 19.58], [1.61, 6.71, 19.58], [0.0, 2.84, 20.51], [0.0, 1.03, 20.49], [0.0, 4.66, 20.48], [1.61, 0.05, 21.42], [1.61, 5.64, 21.42], [0.0, 8.53, 22.33], [0.0, 10.36, 22.3], [0.0, 6.71, 22.3], [1.61, 2.85, 23.16], [1.61, 1.03, 23.28], [1.61, 4.66, 23.29], [0.0, 11.23, 24.15], [3.21, 5.85, 24.15], [1.61, 8.54, 24.91], [1.61, 10.36, 24.97], [1.61, 6.73, 24.95], [1.61, 6.76, 50.87], [0.01, 5.81, 49.19], [1.61, 6.76, 47.52], [0.0, 5.81, 44.23], [1.61, 6.76, 42.55], [0.0, 5.81, 40.87], [1.61, 6.76, 37.58], [0.0, 5.8, 35.9], [1.61, 6.76, 34.22], [0.0, 5.8, 30.99], [1.61, 6.76, 29.31], [0.0, 5.8, 27.63], [0.01, 3.92, 50.87], [1.61, 2.96, 49.19], [0.01, 3.92, 47.52], [1.61, 2.96, 44.23], [0.0, 3.92, 42.55], [1.61, 2.96, 40.87], [0.0, 3.91, 37.58], [1.61, 2.96, 35.9], [0.0, 3.91, 34.22], [1.61, 2.96, 30.98], [0.0, 3.92, 29.3], [1.61, 2.96, 27.62], [1.61, 1.07, 50.87], [0.01, 0.12, 49.19], [1.61, 1.07, 47.52], [0.0, 0.12, 44.23], [1.61, 1.07, 42.55], [0.0, 0.12, 40.87], [1.61, 1.07, 37.58], [0.0, 0.11, 35.9], [1.61, 1.07, 34.22], [0.0, 0.12, 30.98], [1.61, 1.08, 29.3], [0.0, 0.13, 27.62], [0.01, 9.61, 50.87], [1.61, 8.65, 49.19], [0.01, 9.61, 47.52], [1.61, 8.65, 44.23], [0.0, 9.61, 42.55], [1.61, 8.65, 40.87], [0.0, 9.6, 37.58], [1.61, 8.65, 35.9], [0.0, 9.6, 34.22], [1.61, 8.65, 30.99], [0.0, 9.61, 29.31], [1.61, 8.64, 27.65]], "largest_force_eV_per_A": 0.054}, "run_times": ["structure search with the learned potential PET-MAD and D3 (104 atoms): 132 s on 16 vCPUs (AMD EPYC).", "r²SCAN+rVV10 potentials and edges of a bulk crystal in our DFT code, 2 runs (6 to 8 atoms): 4 to 5 s each on 16 vCPUs (AMD EPYC).", "HSE06 band edges of a bulk crystal in our DFT code, 2 runs (6 to 8 atoms): 6 to 9 s each on 16 vCPUs (AMD EPYC).", "r²SCAN+rVV10 relaxation of a slab in our DFT code, 3 runs (48 to 104 atoms): 43 to 343 s each on 16 vCPUs (AMD EPYC, Intel Xeon).", "r²SCAN+rVV10 single point of a slab in our DFT code, 3 runs (48 to 104 atoms): 55 to 415 s each on 16 vCPUs (AMD EPYC, Intel Xeon)."]}